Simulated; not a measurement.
{"formula": "La21V8C12Bi7", "space_group": "Fm-3m", "property": "magnetic ground state among collinear orders", "method": {"name": "r²SCAN", "program": "dft", "known_error": "On metals of V to Ni other than oxides and halides in our tests, it told rightly whether a magnet has a net moment or is an antiferromagnet in 82 of 96, made strong magnets' net moments 14% too large on average, and gave moments to 13 of 22 that have no magnetic order. Its competing phases and elements may have used any of our builds. Put on one zero, their energies agreed within 0.13 meV per atom in nine of ten, but about one magnetic run in fifty ended in another state."}, "notes": ["The moments are spins alone, and a site's is that within a sphere whose radius is about 0.4 of its atom's shortest bond.", "The values with spin–orbit coupling rest on a further run, with no atom moved and the spins started along c. All the others leave it out.", "Plain r²SCAN's moments in the antiferromagnetic metals that we tested were about right where the measured ones are large, but 1 to 2 μB too high where those are about 2 μB or less. Plain r²SCAN also gives moments, small or large, to many metals that have no magnetic order."], "caution": "Some of these results are doubtful; see the notes after them.", "structure": {"cell": {"a": 16.809}, "sites": [["La", "4a", 0, 0, 0], ["La", "32f", 0.1368, 0.1368, 0.1368], ["La", "48i", 0.5, 0.1706, 0.1706], ["V", "32f", 0.3049, 0.3049, 0.3049], ["C", "48g", 0.104, 0.25, 0.25], ["Bi", "4b", 0.5, 0.5, 0.5], ["Bi", "24e", 0.2073, 0, 0]], "relaxed_in": "r²SCAN", "starting_structure": "a guess, made by putting other elements into another crystal's structure, and relaxing or resizing it with learned potentials"}, "values": {"magnetic_order": "antiferromagnetic", "kind_of_order_is_decided_in_this_method": true, "net_moment_μB_per_formula_unit": 0.0, "site_moments_μB": {"V": [0.39, -0.39], "C": [0.04, -0.04]}, "with_spin_orbit": {"sizes_of_spin_moments_μB": {"V": 0.39}}, "without_it_on_the_same_k_points": {"sizes_of_spin_moments_μB": {"V": 0.39}}, "list_of_orders": [{"order": "the ground state's order (spins opposed in none of the V–V pairs at 2.59 Å and all at 6.58 Å)", "energy_meV_per_magnetic_atom": -47}, {"order": "spins opposed in none of the V–V pairs at 2.59 Å and 2/3 at 6.58 Å", "energy_meV_per_magnetic_atom": -27}, {"order": "spins opposed in 1/4 of the V–V pairs at 2.59 Å and 3/4 at 6.58 Å", "energy_meV_per_magnetic_atom": -22}, {"order": "spins opposed in 2/3 of the V–V pairs at 2.59 Å and all at 6.58 Å", "energy_meV_per_magnetic_atom": -19.1}, {"order": "parallel spins", "energy_meV_per_magnetic_atom": 0}]}, "ground_state": {"method": "r²SCAN", "program": "dft", "energy_above_hull_meV_per_atom": 0}, "notes_on_the_results": {"notes": ["By their coarse meshes of k-points, the list's energies can be several meV off.", "Spins are parallel out to 2.61 Å, and opposed in all of the V–V pairs at 6.56 Å and in all at 7.06 Å. The spins form (111) layers 1.6 to 3.8 Å apart, two up and two down.", "This is the lowest state found from 21 collinear starts. The list's distances and energies, per V, are from rougher runs with fewer k-points, on the structure relaxed from parallel spins. With the two compared states relaxed and with the full k-points, this state lies 52 meV per V below parallel spins. The list leaves out further states, from −11.5 up."]}}